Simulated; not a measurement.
{"material": "P6₃/mmc BN(0001) on Pnnm In₄Te₃(010)", "family": "junctions of semiconductors and insulators", "design": {"substrate": "In4Te3", "film": "BN", "fit": 1}, "method": "One abrupt interface between two stoichiometric slabs in vacuum, at 0 K, with the film strained to the substrate. Indices are on the axes of each space group's standard setting. Each crystal was relaxed beforehand in r²SCAN+rVV10 in VASP. The learned potential PET-MAD ranked its faces and endings, and with D3 chose the arrangement, and but for magnetic metals and some other magnets set the film's thinning and inner displacements and each slab's far face, which DFT holds as they are. r²SCAN+rVV10 in our DFT code (PAW, 480 eV, dipole correction) relaxed up to 6 Å on each side of the interface, and the same atoms of each slab alone, for up to three pairs of endings. The values are those of the pair with the highest work of separation less the cost of its two cuts, which is the potential's less what the bare slabs gain in DFT. Band edges are those of the unstrained bulk crystals in HSE06, plus any spin–orbit shift from r²SCAN in VASP, lined up by the atoms' potentials in each slab's middle, and followed to the interface along any field there.", "check_against_measurements": {"summary": "The valence offsets were compared with published measurements on 103 pairs, whatever face was measured, and the conduction offsets on 40, many of them derived from measured gaps. They were 0.91 and 0.93 eV off (root mean square). Half of the valence offsets were within 0.38 eV, but 19 missed by over 1 eV, and the worst by 3.9 eV. Sorted afterwards, those with a face that is said to be made neutral by a partly filled plane, or with a warning of a field, did no better than predicting no change, and those with a gap of over 6 eV were about 1.2 eV off. The work and the dipole are unchecked. About a fifth of the library was added after this comparison: most of its magnets, ordered alloys and semimetals, every crystal of over 24 atoms, and those with Pr, Nd or a noble gas.", "properties": {"valence offset": {"bar": "missed, with a mean error in a change of 0.92 eV, against a bar of 0.35 and 1.76 for predicting no change", "least_change_taken_as_resolved": "0.95 eV"}, "conduction offset": {"bar": "missed, with a mean error in a change of 0.70 eV, against a bar of 0.35 and 1.42 for predicting no change", "least_change_taken_as_resolved": "0.95 eV"}}}, "warnings": ["Only those faces of In₄Te₃ that have small cells were tried, so it may have one of lower energy.", "Nothing tests how far the two crystals would react in time, or whether this interface could be grown. Other faces, endings or oxygen contents can give very different values."], "substrate": {"formula": "In4Te3", "space_group": "Pnnm", "lattice_lengths_A": [12.834, 15.778, 4.45], "face": "(010)", "cells_in_the_ending": 1, "outer_planes_before_relaxing": "InTe, In at 1.8 Å, Te at 2.7 Å", "on_the_relaxed_bare_face": "each element's outermost atom lies at a depth of 0.0 Å for Te and 0.4 Å for In", "hse06_gap_eV": 0.47, "r2scan_rvv10_gap_without_spin_orbit_coupling_eV": 0.36, "spin_orbit_coupling_included": true, "bare_ionisation_energy_eV": 4.57, "bare_electron_affinity_eV": 4.11}, "film": {"formula": "BN", "space_group": "P6_3/mmc", "lattice_lengths_A": [2.502, 2.502, 6.471], "face": "(0001)", "cells_in_the_ending": 1, "outer_planes_before_relaxing": "BN, BN at 3.2 Å", "on_the_relaxed_bare_face": "each element's outermost atom lies at a depth of 0.0 Å for N and 0.0 Å for B", "note": "The lattice lengths are the unstrained crystal's, and the bare levels the strained film's.", "hse06_gap_eV": 5.52, "r2scan_rvv10_gap_without_spin_orbit_coupling_eV": 4.72, "spin_orbit_coupling_included": false, "bare_ionisation_energy_eV": 6.98, "bare_electron_affinity_eV": 1.46}, "fit": "10 cells of BN(0001) on 1 of In₄Te₃(010), with [1-100] along [001], in 57.1 Å² and 162 atoms; the film is strained by +2.7% and +2.6% in the plane and +0.4% along its normal", "values": {"valence_offset_eV": -2.7, "conduction_offset_eV": 2.35, "work_of_separation_J_per_m2": 0.16, "shortest_distance_across_A": 3.63, "interface_dipole_eV": -0.29, "alignment": "straddling (type I), with the lower conduction edge in In₄Te₃ and the higher valence edge in In₄Te₃"}, "standard_errors": {}, "definitions": {"valence_offset_eV": "The film's valence edge less the substrate's.", "conduction_offset_eV": "The film's conduction edge less the substrate's.", "work_of_separation_J_per_m2": "The energy to part the interface into two relaxed slabs, with the film still strained.", "shortest_distance_across_A": "The shortest distance between an atom of the substrate and one of the film.", "interface_dipole_eV": "How far joining raises the film's levels against the substrate's, from where a common vacuum level puts them."}, "search": ["the learned potential PET-MAD, with D3's dispersion, relaxed 32 placings, and has a work of separation of 0.17 J/m² for this one", "In₄Te₃ ends, before relaxing and in one cell of its face, in InTe, In at 1.8 Å, Te at 2.7 Å", "BN ends, before relaxing and in one cell of its face, in BN, BN at 3.2 Å"], "other_endings": [], "bonding": "shortest distance across 3.63 Å (B–Te, the film's atom first); contacts within 1.17 times their covalent radii and 0.7 Å of both atoms' shortest: none", "structure": {"cell_A": [[4.45, 0.0, 0.0], [0.0, 12.834, 0.0], [0.0, 0.0, 60.48]], "symbols": "Te In In Te In In Te Te In In Te Te In In In In Te Te In In Te Te In In Te Te In In In In Te Te In In Te Te In In Te In In Te B N B N B N B N B N B N B N B N B N B N B N B N B N B N B N B N B N B N B N B N B N B N B N B N B N B N B N B N B N B N B N B N B N B N B N B N B N B N B N B N B N B N B N B N B N B N B N B N B N B N B N B N B N B N B N B N B N B N B N B N", "substrate_atoms": 42, "positions_from_the_learned_potential_A": [[4.45, 8.24, 7.16], [4.45, 11.35, 7.58], [2.22, 8.19, 8.92], [2.22, 10.95, 9.94], [2.23, 6.76, 11.31], [4.45, 10.9, 11.91], [2.23, 1.77, 11.71], [0.01, 8.15, 12.68], [2.22, 4.37, 12.83], [0.01, 0.58, 13.18], [0.0, 4.62, 14.7], [2.22, 10.92, 15.01], [2.22, 7.76, 15.09], [0.0, 1.87, 15.64], [0.0, 10.96, 16.8], [2.22, 5.08, 17.36], [2.22, 1.91, 17.43], [0.0, 8.21, 17.74], [0.0, 12.51, 19.12], [2.22, 8.41, 19.61], [0.0, 4.66, 19.78], [2.22, 11.08, 20.56], [0.0, 1.99, 20.72], [2.22, 6.1, 21.21], [2.22, 1.8, 22.59], [0.0, 8.33, 22.9], [0.0, 11.5, 22.98], [2.22, 4.54, 23.53], [2.22, 8.29, 24.69], [0.0, 1.34, 25.24], [0.0, 4.51, 25.32], [2.22, 11.04, 25.63], [2.22, 6.99, 27.16], [4.45, 10.79, 27.49], [2.22, 1.79, 27.65], [4.45, 8.2, 28.62], [2.21, 4.52, 28.52], [0.0, 0.36, 28.97], [4.44, 4.57, 30.49], [4.43, 1.78, 31.36], [2.22, 4.82, 32.95], [2.2, 1.75, 33.11], [0.91, 0.71, 53.32], [0.16, 2.0, 53.32], [0.16, 1.99, 49.94], [0.9, 0.71, 49.94], [0.89, 0.72, 46.54], [0.15, 2.0, 46.54], [0.15, 2.0, 43.29], [0.89, 0.72, 43.29], [0.91, 0.71, 39.89], [0.16, 2.0, 39.89], [0.19, 1.98, 36.53], [0.93, 0.7, 36.53], [0.91, 3.28, 53.32], [0.16, 4.57, 53.32], [0.16, 4.56, 49.94], [0.9, 3.27, 49.94], [0.89, 3.28, 46.54], [0.15, 4.57, 46.54], [0.15, 4.57, 43.29], [0.89, 3.28, 43.29], [0.9, 3.28, 39.89], [0.16, 4.56, 39.89], [0.19, 4.55, 36.5], [0.93, 3.27, 36.51], [3.13, 2.0, 53.32], [2.39, 3.28, 53.32], [2.38, 3.27, 49.94], [3.12, 1.99, 49.94], [3.12, 2.0, 46.54], [2.38, 3.28, 46.54], [2.38, 3.28, 43.29], [3.12, 2.0, 43.29], [3.13, 2.0, 39.9], [2.39, 3.28, 39.89], [2.41, 3.26, 36.52], [3.16, 1.98, 36.54], [0.91, 5.85, 53.32], [0.16, 7.13, 53.32], [0.16, 7.12, 49.94], [0.9, 5.84, 49.94], [0.89, 5.85, 46.54], [0.15, 7.14, 46.54], [0.15, 7.14, 43.29], [0.89, 5.85, 43.29], [0.9, 5.85, 39.89], [0.16, 7.13, 39.89], [0.19, 7.12, 36.48], [0.93, 5.83, 36.48], [3.13, 4.57, 53.32], [2.39, 5.85, 53.32], [2.38, 5.84, 49.94], [3.12, 4.56, 49.94], [3.12, 4.57, 46.54], [2.38, 5.85, 46.54], [2.38, 5.85, 43.29], [3.12, 4.57, 43.29], [3.13, 4.56, 39.9], [2.39, 5.85, 39.89], [2.41, 5.83, 36.49], [3.16, 4.55, 36.49], [0.91, 8.42, 53.32], [0.16, 9.7, 53.32], [0.16, 9.69, 49.94], [0.9, 8.41, 49.94], [0.89, 8.42, 46.54], [0.15, 9.7, 46.54], [0.15, 9.7, 43.29], [0.89, 8.42, 43.29], [0.9, 8.41, 39.89], [0.16, 9.7, 39.89], [0.19, 9.69, 36.48], [0.93, 8.4, 36.48], [3.13, 7.13, 53.32], [2.39, 8.42, 53.32], [2.38, 8.41, 49.94], [3.12, 7.12, 49.94], [3.12, 7.14, 46.54], [2.38, 8.42, 46.54], [2.38, 8.42, 43.29], [3.12, 7.14, 43.29], [3.13, 7.13, 39.89], [2.39, 8.41, 39.89], [2.41, 8.4, 36.48], [3.15, 7.12, 36.47], [0.91, 10.98, 53.32], [0.16, 12.27, 53.32], [0.16, 12.26, 49.94], [0.9, 10.97, 49.94], [0.89, 10.99, 46.54], [0.15, 12.27, 46.54], [0.15, 12.27, 43.29], [0.89, 10.99, 43.29], [0.91, 10.98, 39.89], [0.16, 12.26, 39.89], [0.19, 12.25, 36.51], [0.93, 10.97, 36.49], [3.13, 9.7, 53.32], [2.39, 10.98, 53.32], [2.38, 10.98, 49.94], [3.12, 9.69, 49.94], [3.12, 9.7, 46.54], [2.38, 10.99, 46.54], [2.38, 10.99, 43.29], [3.12, 9.7, 43.29], [3.13, 9.7, 39.89], [2.39, 10.98, 39.89], [2.41, 10.97, 36.49], [3.15, 9.68, 36.48], [3.13, 12.27, 53.32], [2.39, 0.71, 53.32], [2.38, 0.71, 49.94], [3.12, 12.26, 49.94], [3.12, 12.27, 46.54], [2.38, 0.72, 46.54], [2.38, 0.72, 43.29], [3.12, 12.27, 43.29], [3.13, 12.26, 39.89], [2.39, 0.71, 39.89], [2.41, 0.7, 36.52], [3.15, 12.25, 36.5]], "relaxed_positions_A": [[4.45, 8.24, 7.16], [4.45, 11.35, 7.58], [2.22, 8.19, 8.92], [2.22, 10.95, 9.94], [2.23, 6.76, 11.31], [4.45, 10.9, 11.91], [2.23, 1.77, 11.71], [0.01, 8.15, 12.68], [2.22, 4.37, 12.83], [0.01, 0.58, 13.18], [0.0, 4.62, 14.7], [2.22, 10.92, 15.01], [2.22, 7.76, 15.09], [0.0, 1.87, 15.64], [0.0, 10.96, 16.8], [2.22, 5.08, 17.36], [2.22, 1.91, 17.43], [0.0, 8.21, 17.74], [0.0, 12.51, 19.12], [2.22, 8.41, 19.61], [0.0, 4.66, 19.78], [2.22, 11.08, 20.56], [0.0, 1.99, 20.72], [2.22, 6.1, 21.21], [2.22, 1.8, 22.59], [0.0, 8.33, 22.9], [0.0, 11.5, 22.98], [2.22, 4.54, 23.53], [2.22, 8.29, 24.69], [0.0, 1.34, 25.24], [0.0, 4.51, 25.32], [2.22, 11.04, 25.63], [2.23, 7.02, 27.19], [4.45, 10.81, 27.48], [2.22, 1.83, 27.67], [4.45, 8.25, 28.65], [2.22, 4.55, 28.56], [-0.01, 0.37, 28.97], [4.45, 4.61, 30.52], [4.43, 1.8, 31.35], [2.22, 4.8, 32.97], [2.2, 1.73, 33.1], [0.91, 0.71, 53.14], [0.17, 1.99, 53.15], [0.17, 1.98, 49.76], [0.91, 0.7, 49.76], [0.9, 0.71, 46.36], [0.16, 1.99, 46.36], [0.16, 1.99, 43.11], [0.9, 0.71, 43.11], [0.91, 0.71, 39.85], [0.17, 1.99, 39.85], [0.18, 1.98, 36.58], [0.93, 0.7, 36.58], [0.91, 3.27, 53.14], [0.17, 4.56, 53.15], [0.17, 4.55, 49.76], [0.91, 3.27, 49.76], [0.9, 3.28, 46.36], [0.16, 4.56, 46.36], [0.16, 4.56, 43.11], [0.9, 3.28, 43.11], [0.91, 3.27, 39.85], [0.17, 4.56, 39.84], [0.19, 4.55, 36.55], [0.93, 3.27, 36.56], [3.14, 1.99, 53.14], [2.4, 3.27, 53.15], [2.39, 3.27, 49.76], [3.13, 1.98, 49.76], [3.13, 1.99, 46.36], [2.39, 3.28, 46.36], [2.39, 3.28, 43.11], [3.13, 1.99, 43.11], [3.14, 1.99, 39.85], [2.39, 3.28, 39.85], [2.41, 3.26, 36.56], [3.15, 1.98, 36.59], [0.91, 5.84, 53.14], [0.17, 7.12, 53.15], [0.17, 7.12, 49.76], [0.91, 5.83, 49.76], [0.9, 5.84, 46.36], [0.16, 7.13, 46.36], [0.16, 7.13, 43.11], [0.9, 5.84, 43.11], [0.91, 5.84, 39.84], [0.17, 7.13, 39.84], [0.19, 7.12, 36.52], [0.93, 5.83, 36.53], [3.14, 4.56, 53.14], [2.4, 5.84, 53.15], [2.39, 5.83, 49.76], [3.13, 4.55, 49.76], [3.13, 4.56, 46.36], [2.39, 5.84, 46.36], [2.39, 5.84, 43.11], [3.13, 4.56, 43.11], [3.14, 4.56, 39.85], [2.39, 5.84, 39.84], [2.41, 5.84, 36.53], [3.15, 4.55, 36.54], [0.91, 8.41, 53.14], [0.17, 9.69, 53.15], [0.17, 9.68, 49.76], [0.91, 8.4, 49.76], [0.9, 8.41, 46.36], [0.16, 9.69, 46.36], [0.16, 9.69, 43.11], [0.9, 8.41, 43.11], [0.91, 8.41, 39.84], [0.17, 9.69, 39.84], [0.19, 9.69, 36.53], [0.93, 8.4, 36.52], [3.14, 7.12, 53.14], [2.4, 8.41, 53.15], [2.39, 8.4, 49.76], [3.13, 7.12, 49.76], [3.13, 7.13, 46.36], [2.39, 8.41, 46.36], [2.39, 8.41, 43.11], [3.13, 7.13, 43.11], [3.13, 7.13, 39.84], [2.39, 8.41, 39.84], [2.41, 8.4, 36.52], [3.16, 7.12, 36.52], [0.91, 10.97, 53.14], [0.17, 12.26, 53.15], [0.17, 12.25, 49.76], [0.91, 10.97, 49.76], [0.9, 10.98, 46.36], [0.16, 12.26, 46.36], [0.16, 12.26, 43.11], [0.9, 10.98, 43.11], [0.91, 10.98, 39.85], [0.17, 12.26, 39.85], [0.19, 12.25, 36.56], [0.93, 10.97, 36.54], [3.14, 9.69, 53.14], [2.4, 10.97, 53.15], [2.39, 10.97, 49.76], [3.13, 9.68, 49.76], [3.13, 9.69, 46.36], [2.39, 10.98, 46.36], [2.39, 10.98, 43.11], [3.13, 9.69, 43.11], [3.13, 9.69, 39.85], [2.39, 10.98, 39.85], [2.41, 10.97, 36.54], [3.16, 9.69, 36.53], [3.14, 12.26, 53.14], [2.4, 0.71, 53.15], [2.39, 0.7, 49.76], [3.13, 12.25, 49.76], [3.13, 12.26, 46.36], [2.39, 0.71, 46.36], [2.39, 0.71, 43.11], [3.13, 12.26, 43.11], [3.14, 12.26, 39.85], [2.4, 0.71, 39.85], [2.41, 0.7, 36.57], [3.15, 12.25, 36.56]], "largest_force_eV_per_A": 0.062}, "run_times": ["structure search with the learned potential PET-MAD and D3 (162 atoms): 483 s on 16 vCPUs (Intel Xeon).", "r²SCAN+rVV10 potentials and edges of a bulk crystal in our DFT code, 2 runs (4 to 28 atoms): 3 to 22 s each on 16 vCPUs (AMD EPYC, Intel Xeon).", "HSE06 band edges of a bulk crystal in our DFT code (28 atoms): 15 s on 60 vCPUs (AMD EPYC).", "HSE06 band edges of a bulk crystal in our DFT code (4 atoms): 4 s on 16 vCPUs (AMD EPYC).", "r²SCAN+rVV10 relaxation of a slab in our DFT code, 3 runs (42 to 162 atoms): 87 to 626 s each on 16 vCPUs (Intel Xeon).", "r²SCAN+rVV10 single point of a slab in our DFT code, 3 runs (42 to 162 atoms): 56 to 407 s each on 16 vCPUs (Intel Xeon)."]}